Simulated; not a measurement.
{"series": "Wet etching of SiH(SiH₃)₂–H by OH⁻", "what_changes": "the number of explicit waters", "about": "These values are gathered from the members' own records, and the series may have further members that aren't given here. A pair of members is compared in the methods that have both. The methods disagree on it if two put it in opposite orders, each by more than any stated margin, and it's otherwise too close to tell if one is within that margin. Signs are counted likewise. A percentage is null where the mean size is within the margin. Agreement between methods doesn't show that they're right.", "quantities": [{"quantity": "the free-energy barrier at 25 °C, in kJ/mol, as the largest rise from the separate reactants, their complex or an intermediate", "methods_and_checks": ["Each cluster is a free molecule, whose name gives the bond that breaks after a dash, or as atoms 1 and 2 of its SMILES, and one step's rate isn't a film's etch rate. The functionals' values are def2-TZVPD single points by PySCF 2.15.1, in SMD water unless another continuum is named, on B3LYP-D4's structures, which a learned potential proposed, and with B3LYP-D4's vibrations. Any CCSD(T) is Psi4 1.11's DLPNO, with MP2's correction to the basis limit and ωB97M-V's solvation. The separate reactants are the cluster alone, and the etchant with its waters, each at 1 mol/L but for water, which is pure. Every method's barrier is along the path whose top is the lowest found by ωB97M-V, though it may start from a minimum beside that path, and every method's highest free energy is on that same path, which needn't be the lowest by the other methods. These calculations missed their check against measurements. ωB97M-V's barriers are 13 kJ/mol (17%) off on average for molecules in water, and order 49 of 53 clearly different pairs rightly, but its differences are about as far off as the measured ones are large. Against films' etch rates it's 27 kJ/mol (30%) off for Si, Ge and their compounds, and 44 (54%) too low for metals' oxides. It orders only 24 of 35 clear pairs of films rightly, and wrongly makes nitride faster than silica in dilute HF, and Ge slower than Si in H₂O₂.", {"for": ["no further water molecules", "1 further water molecule"], "about": "The continuum alone hydrates a small ion too weakly, so with few waters the separate reactants lie too high, by tens of kJ/mol where there are none, and the levels above them are too low. The barrier can still be much higher, with so little water to carry a proton or hydrate the group that leaves."}, "Water's own path also runs in such a bath, so a barrier above water's doesn't mean that this etchant slows the step."], "members": [{"member": "no further water molecules", "note": "Associative.", "ωB97M-V": 40.6, "PBE0-D3(BJ)": 40.3, "r²SCAN-D4": 37.7, "LC-ωPBE-D3(BJ)": 32.9, "CCSD(T)": 40.6, "ωB97M-V in C-PCM": 38.6}, {"member": "1 further water molecule", "note": "Associative.", "ωB97M-V": 41.1, "PBE0-D3(BJ)": 41.3, "r²SCAN-D4": 38.9, "LC-ωPBE-D3(BJ)": 48.4, "CCSD(T)": 50.6, "ωB97M-V in C-PCM": 38.5}, {"member": "2 further water molecules", "note": "Associative. Its record lists a doubt.", "ωB97M-V": 52.6, "PBE0-D3(BJ)": 50.0, "r²SCAN-D4": 47.4, "LC-ωPBE-D3(BJ)": 58.3, "CCSD(T)": 63.3, "ωB97M-V in C-PCM": 44.5}, {"member": "3 further water molecules", "note": "Associative.", "ωB97M-V": 65.7, "PBE0-D3(BJ)": 66.0, "LC-ωPBE-D3(BJ)": 73.6, "CCSD(T)": 76.2, "ωB97M-V in C-PCM": 65.9}, {"member": "4 further water molecules", "note": "Associative.", "ωB97M-V": 75.6, "PBE0-D3(BJ)": 69.7, "r²SCAN-D4": 70.0, "LC-ωPBE-D3(BJ)": 81.9, "CCSD(T)": 88.7, "ωB97M-V in C-PCM": 69.8}, {"member": "6 further water molecules", "note": "Associative.", "ωB97M-V": 76.2, "PBE0-D3(BJ)": 68.6, "r²SCAN-D4": 64.1, "LC-ωPBE-D3(BJ)": 78.6, "ωB97M-V in C-PCM": 74.6}]}, {"quantity": "the path's highest free energy above the separate reactants at 25 °C, in kJ/mol", "methods_and_checks": ["Each cluster is a free molecule, whose name gives the bond that breaks after a dash, or as atoms 1 and 2 of its SMILES, and one step's rate isn't a film's etch rate. The functionals' values are def2-TZVPD single points by PySCF 2.15.1, in SMD water unless another continuum is named, on B3LYP-D4's structures, which a learned potential proposed, and with B3LYP-D4's vibrations. Any CCSD(T) is Psi4 1.11's DLPNO, with MP2's correction to the basis limit and ωB97M-V's solvation. The separate reactants are the cluster alone, and the etchant with its waters, each at 1 mol/L but for water, which is pure. Every method's barrier is along the path whose top is the lowest found by ωB97M-V, though it may start from a minimum beside that path, and every method's highest free energy is on that same path, which needn't be the lowest by the other methods. These calculations missed their check against measurements. ωB97M-V's barriers are 13 kJ/mol (17%) off on average for molecules in water, and order 49 of 53 clearly different pairs rightly, but its differences are about as far off as the measured ones are large. Against films' etch rates it's 27 kJ/mol (30%) off for Si, Ge and their compounds, and 44 (54%) too low for metals' oxides. It orders only 24 of 35 clear pairs of films rightly, and wrongly makes nitride faster than silica in dilute HF, and Ge slower than Si in H₂O₂.", {"for": ["no further water molecules", "1 further water molecule"], "about": "The continuum alone hydrates a small ion too weakly, so with few waters the separate reactants lie too high, by tens of kJ/mol where there are none, and the levels above them are too low. The barrier can still be much higher, with so little water to carry a proton or hydrate the group that leaves."}, "Water's own path also runs in such a bath, so a barrier above water's doesn't mean that this etchant slows the step."], "members": [{"member": "no further water molecules", "ωB97M-V": 27.0, "PBE0-D3(BJ)": 31.0, "r²SCAN-D4": 24.7, "LC-ωPBE-D3(BJ)": 32.2, "CCSD(T)": 30.1, "ωB97M-V in C-PCM": 22.1}, {"member": "1 further water molecule", "ωB97M-V": 41.1, "PBE0-D3(BJ)": 41.3, "r²SCAN-D4": 38.9, "LC-ωPBE-D3(BJ)": 48.4, "CCSD(T)": 50.6, "ωB97M-V in C-PCM": 30.7}, {"member": "2 further water molecules", "ωB97M-V": 52.6, "PBE0-D3(BJ)": 50.0, "r²SCAN-D4": 47.4, "LC-ωPBE-D3(BJ)": 58.3, "CCSD(T)": 63.3, "ωB97M-V in C-PCM": 44.5}, {"member": "3 further water molecules", "ωB97M-V": 65.7, "PBE0-D3(BJ)": 66.0, "LC-ωPBE-D3(BJ)": 73.6, "CCSD(T)": 76.2, "ωB97M-V in C-PCM": 65.9}, {"member": "4 further water molecules", "ωB97M-V": 75.6, "PBE0-D3(BJ)": 69.7, "r²SCAN-D4": 70.0, "LC-ωPBE-D3(BJ)": 81.9, "CCSD(T)": 88.7, "ωB97M-V in C-PCM": 69.8}, {"member": "6 further water molecules", "ωB97M-V": 76.2, "PBE0-D3(BJ)": 68.6, "r²SCAN-D4": 64.1, "LC-ωPBE-D3(BJ)": 78.6, "ωB97M-V in C-PCM": 74.6}]}]}